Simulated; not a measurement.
{"series": "Paramagnetic Cu on a cation's site, where that cation's formal charge and the defect's charge add to +6, with S = 3/2", "what_changes": "the host or the site, and with them perhaps the atom that holds the spin", "about": "These values are gathered from the members' own records, and the series may have further members that aren't given here. A pair of members is compared in the methods that have both. The methods disagree on it if two put it in opposite orders, each by more than any stated margin, and it's otherwise too close to tell if one is within that margin. Signs are counted likewise. A percentage is null where the mean size is within the margin. Agreement between methods doesn't show that they're right.", "quantities": [{"quantity": "the isotropic hyperfine coupling of ⁶³Cu, in MHz", "methods_and_checks": ["These are calculated by DFT in VASP, in HSE06, a dielectric-dependent PBE0, r²SCAN and PBEsol, all at HSE06's static structure, with no spin–orbit coupling. Even in the hybrids, a small isotropic part can be off by tens of per cent or more for that reason, as each record's tests on radicals show. Each cell has one k-point. For the same spin density a coupling goes as 1/S. Against measured couplings, HSE06's median error in size was 7% for nuclei other than transition-metal guests' own, which passed our check, and 39% for those, which missed it: d³ and d⁵ ions were too small, and the d⁷ and d⁸ ions of Co, Ni and Cu too large."], "members": [{"member": "Cu_Hf(+2) in Hf₀.₅Zr₀.₅O₂ in hafnia's polar orthorhombic form, with Hf and Zr in alternate (001) planes", "note": "a small coupling of Zr is rough; perhaps not the lowest state", "HSE06": -5.22, "DD-PBE0": -5.1, "r²SCAN": -4.86, "PBEsol": -0.84}, {"member": "Cu_Zr(+2) in monoclinic ZrO₂", "note": "another state is close; a small coupling of Zr is rough; perhaps not the lowest state", "HSE06": -32.9, "DD-PBE0": -32.0, "r²SCAN": -33.3, "PBEsol": -25.2}], "agreement": {"margin": 1.0, "all methods": {"on_each_member's_sign": {"agree": 1, "disagree": 0, "too_close_to_tell": 1}, "on_each_pair's_order": {"agree": 1, "disagree": 0}}, "DD-PBE0 against HSE06": {"on_each_member's_sign": {"agree": 2, "disagree": 0}, "on_each_pair's_order": {"agree": 1, "disagree": 0}, "mean_difference": 0.51, "mean_absolute_difference_as_percent_of_the_mean_size": 2.7, "mean_absolute_difference_in_changes_between_members_as_percent_of_their_mean_size": 2.8}, "r²SCAN against HSE06": {"on_each_member's_sign": {"agree": 2, "disagree": 0}, "on_each_pair's_order": {"agree": 1, "disagree": 0}, "mean_difference": -0.02, "mean_absolute_difference_as_percent_of_the_mean_size": 2.0, "mean_absolute_difference_in_changes_between_members_as_percent_of_their_mean_size": 2.7}, "PBEsol against HSE06": {"on_each_member's_sign": {"agree": 1, "disagree": 0, "too_close_to_tell": 1}, "on_each_pair's_order": {"agree": 1, "disagree": 0}, "mean_difference": 6.04, "mean_absolute_difference_as_percent_of_the_mean_size": 31.7, "mean_absolute_difference_in_changes_between_members_as_percent_of_their_mean_size": 12.0}}}, {"quantity": "the net spin in the space that is nearer to the guest than to any other atom, in electrons", "methods_and_checks": ["These are calculated by DFT in VASP, in HSE06, a dielectric-dependent PBE0, r²SCAN and PBEsol, all at HSE06's static structure, with no spin–orbit coupling. Even in the hybrids, a small isotropic part can be off by tens of per cent or more for that reason, as each record's tests on radicals show. Each cell has one k-point. For the same spin density a coupling goes as 1/S. Against measured couplings, HSE06's median error in size was 7% for nuclei other than transition-metal guests' own, which passed our check, and 39% for those, which missed it: d³ and d⁵ ions were too small, and the d⁷ and d⁸ ions of Co, Ni and Cu too large."], "members": [{"member": "Cu_Hf(+2) in Hf₀.₅Zr₀.₅O₂ in hafnia's polar orthorhombic form, with Hf and Zr in alternate (001) planes", "note": "a small coupling of Zr is rough; perhaps not the lowest state", "HSE06": 0.0, "DD-PBE0": 0.002, "r²SCAN": 0.009, "PBEsol": 0.021}, {"member": "Cu_Zr(+2) in monoclinic ZrO₂", "note": "another state is close; a small coupling of Zr is rough; perhaps not the lowest state", "HSE06": 0.005, "DD-PBE0": 0.012, "r²SCAN": 0.038, "PBEsol": 0.059}], "agreement": {"margin": 0.02, "all methods": {"on_each_member's_sign": {"agree": 0, "disagree": 0, "too_close_to_tell": 2}, "on_each_pair's_order": {"agree": 0, "disagree": 0, "too_close_to_tell": 1}}, "DD-PBE0 against HSE06": {"on_each_member's_sign": {"agree": 0, "disagree": 0, "too_close_to_tell": 2}, "on_each_pair's_order": {"agree": 0, "disagree": 0, "too_close_to_tell": 1}, "mean_difference": 0.0045, "mean_absolute_difference_as_percent_of_the_mean_size": null, "mean_absolute_difference_in_changes_between_members_as_percent_of_their_mean_size": null}, "r²SCAN against HSE06": {"on_each_member's_sign": {"agree": 0, "disagree": 0, "too_close_to_tell": 2}, "on_each_pair's_order": {"agree": 0, "disagree": 0, "too_close_to_tell": 1}, "mean_difference": 0.021, "mean_absolute_difference_as_percent_of_the_mean_size": null, "mean_absolute_difference_in_changes_between_members_as_percent_of_their_mean_size": null}, "PBEsol against HSE06": {"on_each_member's_sign": {"agree": 0, "disagree": 0, "too_close_to_tell": 2}, "on_each_pair's_order": {"agree": 0, "disagree": 0, "too_close_to_tell": 1}, "mean_difference": 0.0375, "mean_absolute_difference_as_percent_of_the_mean_size": null, "mean_absolute_difference_in_changes_between_members_as_percent_of_their_mean_size": null}}}]}